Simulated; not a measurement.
{"property": "nucleation of a metal on a surface: a small cluster, flat against heaped", "metal": "Ir", "atoms": 4, "substrate": "monolayer h-BN", "series": ["Ir clusters on monolayer h-BN, by the number of atoms", "Clusters of 4 atoms on monolayer h-BN, by the metal", "Clusters of 4 Ir atoms, by the substrate"], "slab": "It's one free-standing layer. Its cell has 50 atoms.", "method": "Plane-wave PAW DFT, with a dipole correction, a 2×2 k-mesh and 0.03 eV of Gaussian smearing, from which the energies are extrapolated to none. r²SCAN+rVV10 (cutoff 570 eV) chose the structures. PBEsol (510 eV) and rev-vdW-DF2 (510 eV) relaxed those again wherever they give a value, with no wider search. Each of these has its own lattice constant. HSE06+D3(BJ) (510 eV) gives single points on r²SCAN+rVV10's structures. In the DFT code each final energy had a search for lower electronic states with collinear spins, which doesn't try every magnetic order. There is no spin–orbit, zero-point or thermal term, and no vibrations were calculated. The free atom is in each method's lowest state, which needn't be the real atom's.", "search": "The learned potentials PET-MAD-S v1.6.0 and PET-OMat-S v1.0.0 (with D3) and a third one relaxed 490 random, grown and altered starts, and any that split or came within 4.3 Å of its periodic image was dropped. r²SCAN+rVV10 at 450 eV on a 1×1 k-mesh shifted off Γ began to relax 24 of their low structures, and went on with 6, of which 3 had the full settings. A potential also chose some of the relaxations' steps, but every structure here ends on DFT's own forces (at most 0.06 eV/Å, or 0.08 in the other relaxed methods). In rev-vdW-DF2 the lone adatom is a lower one, at another site or spin than the one that is printed, from a separate search for its diffusion in the same cell. The clusters had no such search, so that is left out of the agreement on the binding's sign.", "definitions": "A cluster is heaped if an atom sits on top of others, or stands over 1.2 Å above one and clearly further from the slab, so an upright one counts. Any other is called flat, and can be tilted, puckered or even three-dimensional. Either may be a saddle. One under which a bond of the slab has parted counts apart, as reacted. Reactions, alloying and defects weren't searched for. But for their difference, the energies are of the lower of flat and heaped, and a positive binding is a gain.", "known_errors": "This method missed our own marks against measurements. In r²SCAN+rVV10, dimers' binding on metals had a median error of 47% (0.09 eV; always guessing the measured median gives 34%), too strong in 6 of 14, with the right sign in 10 of 11 changes over 0.1 eV. Lone atoms' binding, nearly all on metals, had a median error of 26% (0.53 eV; always guessing the measured median gives 15%), too strong in 21 of 26, with the right sign in 48 of 62 changes over 0.1 eV. Whether the flat cluster of six is the lower gave the observed wetting in 50 of 59 pairs, and wrongly said 'wets' in 9 and 'does not wet' in 0, while guessing that metals alone are wetted gets 50. No nitride, silica or passivated face was among these. A search of twice the effort from another seed, on 25 random pairs of this sort, ended over 0.1 eV lower for 8 of 129 structures and as much higher for 1 (by at most 1.2 eV, or 11% of that one's binding against free atoms). It found 6 forms that the first hadn't, and missed 3. With a denser mesh (and a metal one layer thicker) or a wider sheet, the binding per atom of 12 clusters of four against free atoms moved by at most 0.09 eV (2%). Heaped less flat moved by at most 0.11 eV (10% of its mean size), but for one case whose new search missed the lowest heap, by 2.0 eV.", "note": "Its flat form's atoms differ in height by 1.1 Å, so that form isn't a level layer.", "energies_eV": {"heaped less flat, for the whole cluster (positive if flat is lower)": {"r²SCAN+rVV10": -0.94, "PBEsol": -1.2, "rev-vdW-DF2": -1.09, "HSE06+D3(BJ)": -0.91}, "binding per atom, against lone adatoms": {"r²SCAN+rVV10": 2.75, "PBEsol": 2.97, "rev-vdW-DF2": 2.83, "HSE06+D3(BJ)": 2.56}, "binding of the last atom, against a lone adatom": {"r²SCAN+rVV10": 4.12, "PBEsol": 4.55, "rev-vdW-DF2": 4.4}, "energy per atom over the bulk metal": {"r²SCAN+rVV10": 3.76, "PBEsol": 3.78, "rev-vdW-DF2": 3.56}, "binding per atom, against free atoms": {"r²SCAN+rVV10": 3.81, "PBEsol": 4.6, "rev-vdW-DF2": 4.15, "HSE06+D3(BJ)": 3.34}, "binding against two clusters, of 2 and 2 atoms": {"r²SCAN+rVV10": 4.6, "PBEsol": 5.32, "rev-vdW-DF2": 4.74, "HSE06+D3(BJ)": 4.08}}, "agreement_on_the_sign": {"heaped less flat, for the whole cluster (positive if flat is lower)": "all 4 methods agree", "binding per atom, against lone adatoms": "all 3 methods agree"}, "changes_of_form": ["Of the flat structures that r²SCAN+rVV10 followed, 6 became heaped. So the one that is given may be barely stable, or a saddle."], "structures_in_r²SCAN+rVV10": {"surface_cell_ang": [[12.5, 0.0], [6.25, 10.82]], "flat": {"shape": "three-dimensional", "raised_atoms": 0, "distances_between_neighbours_ang": [2.37, 2.37, 2.37, 2.37, 2.56, 3.31], "each_atom's_nearest_in_the_slab_ang": ["N 2.21", "N 3.50", "N 3.54", "N 2.22, B 2.26"], "heights_over_the_clean_slab's_highest_atom_but_H_ang": [2.3, 3.39, 3.43, 2.3], "largest_move_of_a_slab_atom_but_H_ang": 0.21, "bader_charge_e": -0.01, "atoms'_Hirshfeld_moments_muB": [0.7, 1.2, 1.3, 0.6], "moment_of_the_cell_muB": 4.0, "highest_filled_and_lowest_empty_level_on_the_mesh_from_the_vacuum_eV": [-4.65, -4.03], "binding_within_the_cluster_lifted_off_and_frozen_eV": 12.39, "binding_of_that_frozen_cluster_to_the_slab_eV": 1.92, "distance_to_its_periodic_image_ang": 9.8, "atoms_from_its_middle_ang": ["Ir 1.44 -0.81 -0.56", "Ir -0.63 -1.12 0.54", "Ir 0.63 1.11 0.58", "Ir -1.44 0.82 -0.56"], "nearest_slab_atoms_ang": ["N 1.70 -1.01 -2.74", "N -2.08 1.17 -2.65", "B -0.78 0.43 -2.69", "B 1.69 0.47 -2.83", "B 0.42 -1.74 -2.84", "B 2.97 -1.74 -2.78", "B -2.06 2.63 -2.77", "B -3.33 0.43 -2.77", "N 0.45 1.17 -2.96", "N -0.81 -1.01 -2.96"]}, "heaped": {"shape": "planar", "raised_atoms": 2, "distances_between_neighbours_ang": [2.3, 2.3, 2.32, 2.35, 3.28, 3.28], "each_atom's_nearest_in_the_slab_ang": ["N 2.22, B 2.33", "N 2.23, B 2.33", "B 4.06", "B 4.07"], "heights_over_the_clean_slab's_highest_atom_but_H_ang": [2.32, 2.32, 4.28, 4.28], "largest_move_of_a_slab_atom_but_H_ang": 0.23, "bader_charge_e": 0.02, "atoms'_Hirshfeld_moments_muB": [0.3, -0.3, 1.5, 0.6], "moment_of_the_cell_muB": 2.0, "highest_filled_and_lowest_empty_level_on_the_mesh_from_the_vacuum_eV": [-4.89, -4.09], "binding_within_the_cluster_lifted_off_and_frozen_eV": 13.53, "binding_of_that_frozen_cluster_to_the_slab_eV": 1.73, "distance_to_its_periodic_image_ang": 10.1, "atoms_from_its_middle_ang": ["Ir 1.17 -0.61 -0.98", "Ir -1.18 -0.60 -0.98", "Ir 1.16 0.60 0.98", "Ir -1.16 0.61 0.98"], "nearest_slab_atoms_ang": ["N 1.25 -1.09 -3.14", "N -1.27 -1.09 -3.15", "B -1.26 0.40 -3.08", "B 1.24 0.41 -3.08", "B -0.01 -1.83 -3.18", "B 2.52 -1.82 -3.24", "B -2.53 -1.82 -3.23", "N -0.01 1.11 -3.28", "N -2.52 1.10 -3.26", "N 2.51 1.10 -3.27"]}}, "states_in_HSE06+D3(BJ)": {"flat": {"moment_of_the_cell_muB": 4.0, "highest_filled_and_lowest_empty_level_on_the_mesh_from_the_vacuum_eV": [-4.86, -3.52]}, "heaped": {"moment_of_the_cell_muB": 6.0, "highest_filled_and_lowest_empty_level_on_the_mesh_from_the_vacuum_eV": [-4.96, -3.57]}, "clean slab": {"band_edges_from_the_vacuum_on_a_3x3_mesh_through_Gamma_eV": [-6.57, -0.9]}, "D3's_part_of_heaped_less_flat_which_can_jump_with_coordination_eV": 0.14}, "lone_adatom": {"binding_against_the_free_atom_eV": {"r²SCAN+rVV10": 1.06, "PBEsol": 1.63, "rev-vdW-DF2": 1.32, "HSE06+D3(BJ)": 0.78}, "in_r²SCAN+rVV10": {"each_atom's_nearest_in_the_slab_ang": ["B 2.40, B 2.42, B 2.42, N 2.46, N 2.46, N 2.46"], "heights_over_the_clean_slab's_highest_atom_but_H_ang": [1.91], "largest_move_of_a_slab_atom_but_H_ang": 0.08, "bader_charge_e": -0.05, "atoms'_Hirshfeld_moments_muB": [2.6], "moment_of_the_cell_muB": 3.0, "highest_filled_and_lowest_empty_level_on_the_mesh_from_the_vacuum_eV": [-5.12, -3.31]}}, "free_atom's_unpaired_electrons": {"r²SCAN+rVV10": 3.0, "PBEsol": 3.0, "rev-vdW-DF2": 3.0, "HSE06+D3(BJ)": 3.0}, "bulk_metal_cohesive_energy_eV": {"r²SCAN+rVV10": 7.58, "PBEsol": 8.38, "rev-vdW-DF2": 7.71}, "clean_slab_in_r²SCAN+rVV10": {"band_edges_from_the_vacuum_on_a_3x3_mesh_through_Gamma_eV": [-6.04, -0.84]}, "other_runs": "Those of the lone adatom, the clean slab and the other references are in this pair's record of two atoms, and each smaller cluster's in its own.", "run_times": ["relaxations with a learned potential, and not DFT, 5 runs (54 atoms): 1 to 12 s each on one shared H100.", "search for a cluster's structures on the learned potential PET-MAD-S v1.6.0 (54 atoms): 249 s on 8 vCPUs (Intel Xeon).", "search for a cluster's structures on the learned potential PET-OMat-S v1.0.0 (54 atoms): 284 s on 8 vCPUs (Intel Xeon).", "r²SCAN+rVV10 points of a first look at a cluster, in the DFT code, 11 runs (54 atoms): 60 to 226 s each on 8 vCPUs (AMD EPYC, Intel Xeon).", "r²SCAN+rVV10 points of a first look at a cluster (first steps chosen on PET-MAD-S v1.6.0, corrected to them), in the DFT code, 5 runs (54 atoms): 103 to 321 s each on 8 vCPUs (AMD EPYC, Intel Xeon).", "r²SCAN+rVV10 points of a first look at a cluster (first steps chosen on PET-OMat-S v1.0.0, corrected to them), in the DFT code, 8 runs (54 atoms): 76 to 403 s each on 8 vCPUs (AMD EPYC, Intel Xeon).", "r²SCAN+rVV10 points that relax a cluster (first steps chosen on PET-OMat-S v1.0.0, corrected to them), in the DFT code, 3 runs (54 atoms): 343 to 356 s each on 8 vCPUs (AMD EPYC, Intel Xeon).", "r²SCAN+rVV10 points that relax a cluster, in the DFT code, 2 runs (54 atoms): 24 to 154 s each on 8 vCPUs (AMD EPYC).", "r²SCAN+rVV10 points that relax a cluster (first steps chosen on PET-MAD-S v1.6.0, corrected to them), in the DFT code (54 atoms): 152 s on 8 vCPUs (AMD EPYC).", "r²SCAN+rVV10 points that relax a cluster, with the search for lower states, in the DFT code (54 atoms): 534 s on 16 vCPUs (Intel Xeon).", "r²SCAN+rVV10 points that relax a cluster, with the search for lower states (first steps chosen on PET-OMat-S v1.0.0, corrected to them), in the DFT code (54 atoms): 945 s on 16 vCPUs (Intel Xeon).", "r²SCAN+rVV10 points that relax a cluster, with the search for lower states (first steps chosen on PET-MAD-S v1.6.0, corrected to them), in the DFT code (54 atoms): 376 s on 16 vCPUs (AMD EPYC).", "PBEsol points that relax a cluster, with the search for lower states, in the DFT code (54 atoms): 325 s on 16 vCPUs (Intel Xeon).", "rev-vdW-DF2 points that relax a cluster, with the search for lower states, in the DFT code (54 atoms): 232 s on 16 vCPUs (Intel Xeon).", "HSE06+D3(BJ) single point of a cluster on its slab, with the search for lower states, in the DFT code, 2 runs (54 atoms): 78 to 99 s each on one H200.", "r²SCAN+rVV10 single points of a cluster lifted off its slab, with the search for lower states, in the DFT code, 2 runs (4 atoms): 174 to 356 s each on 8 vCPUs (AMD EPYC, Intel Xeon).", "PBEsol points that relax a cluster, with the search for lower states (first steps chosen on PET-OMat-S v1.0.0, corrected to them), in the DFT code (54 atoms): 155 s on 16 vCPUs (AMD EPYC).", "rev-vdW-DF2 points that relax a cluster, with the search for lower states (first steps chosen on PET-OMat-S v1.0.0, corrected to them), in the DFT code (54 atoms): 238 s on 16 vCPUs (AMD EPYC)."]}